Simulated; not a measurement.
{"material": "amorphous As₁₇Si₉Se₃₉.₂Te₃₄.₈", "family": "chalcogenide glasses", "design": {"Ge": 0, "As": 17, "Sb": 0, "Si": 9, "Ga": 0, "chalcogens": {"Se": 53, "Te": 47}}, "nominal_atomic_percent": {"As": 17, "Si": 9, "Se": 39.22, "Te": 34.78}, "method": "One small cell of this glass, which a learned potential quenched from the melt. r²SCAN-D3 in the DFT code relaxed the atoms without spin, in a cell whose volume the potential had set, and HSE06 was run on the result. A gap lies between a cell's highest filled and lowest empty levels at Γ. The gap without tail states leaves about four orbitals per hundred atoms out of each band. The formation energy is from the elements' crystals, with no correction. The quench is many orders of magnitude faster than any real melt's, and the glass has no hydrogen or pores, so a deposited film may be denser or lighter. This composition may crystallise or unmix when it is really melted. In tests r²SCAN-D3 lowered the potential's resting cells by 20 to 75 meV/atom, so the potential's structures are approximate.", "check_against_measurements": "None of these values has been checked against measurements.", "atoms_in_the_cell": {"As": 14, "Se": 32, "Si": 8, "Te": 29}, "shows_crystalline_order": false, "formation_energy_ev_per_atom": -0.045, "r2scan_gap_ev": 0.678, "r2scan_gap_without_tail_states_ev": 1.158, "hse06_gap_ev": 0.944, "hse06_gap_without_tail_states_ev": 1.559, "relaxation": {"converged": true, "steps": 34, "energy_change_ev": -3.465, "largest_force_left_ev_per_angstrom": 0.041}, "structure_from_the_learned_potential": {"cubic_cell_side_angstrom": 14.005, "positions_angstrom": {"As": [[12.49, 2.77, 13.183], [7.847, 10.504, 10.195], [12.277, 7.778, 5.261], [0.085, 13.376, 12.227], [3.268, 0.242, 11.088], [5.994, 10.515, 4.35], [12.129, 8.491, 8.877], [5.105, 11.285, 12.243], [7.402, 1.716, 12.824], [2.494, 3.769, 6.408], [13.597, 1.564, 2.288], [0.55, 2.182, 6.206], [1.667, 6.879, 8.862], [2.898, 5.983, 1.701]], "Se": [[13.208, 9.897, 4.415], [8.436, 7.593, 5.058], [10.774, 2.315, 11.457], [8.29, 13.494, 12.38], [4.813, 6.886, 4.83], [12.219, 13.729, 10.815], [7.073, 9.97, 12.446], [11.184, 4.071, 0.773], [4.065, 6.592, 8.789], [6.031, 1.301, 2.34], [13.196, 7.652, 1.548], [10.758, 10.541, 1.52], [1.337, 7.496, 11.152], [9.412, 4.264, 11.5], [1.772, 0.472, 1.965], [1.262, 1.436, 11.692], [6.816, 8.588, 9.119], [10.919, 8.913, 6.867], [12.276, 0.704, 0.446], [1.197, 5.687, 5.648], [6.43, 1.876, 10.569], [3.713, 10.221, 7.862], [12.493, 6.343, 12.056], [0.094, 4.806, 3.756], [3.592, 3.297, 4.287], [7.001, 4.673, 3.237], [0.311, 11.246, 1.151], [6.894, 8.095, 1.689], [10.023, 7.973, 9.985], [6.334, 12.263, 9.308], [9.465, 7.285, 13.628], [7.563, 11.828, 3.09]], "Si": [[6.777, 6.912, 3.646], [7.581, 13.934, 10.255], [12.824, 9.823, 2.165], [5.359, 4.649, 4.84], [4.571, 8.744, 9.382], [10.953, 8.032, 12.058], [10.636, 5.42, 13.045], [0.755, 12.675, 2.895]], "Te": [[11.769, 3.788, 4.46], [6.344, 3.849, 7.031], [12.224, 11.097, 9.799], [3.001, 4.072, 12.438], [10.421, 7.223, 3.445], [4.505, 12.651, 4.688], [1.314, 9.276, 7.711], [9.138, 1.621, 4.782], [13.384, 3.176, 8.341], [12.745, 13.7, 4.02], [5.093, 1.082, 13.985], [9.613, 12.433, 7.008], [9.829, 11.138, 3.971], [2.077, 11.366, 4.6], [3.58, 9.047, 11.714], [9.485, 0.623, 8.735], [1.801, 12.114, 10.641], [11.727, 10.338, 12.62], [4.719, 5.722, 13.807], [11.482, 4.667, 7.066], [1.59, 8.015, 0.647], [3.704, 1.135, 8.611], [1.422, 0.052, 7.506], [4.44, 11.821, 0.735], [8.57, 1.36, 2.093], [1.317, 4.163, 0.628], [4.666, 9.406, 2.224], [12.383, 12.437, 7.131], [6.614, 1.325, 5.961]]}}, "structure_relaxed_by_dft": {"cubic_cell_side_angstrom": 14.005, "positions_angstrom": {"As": [[12.339, 2.328, 13.612], [8.086, 10.465, 9.575], [12.366, 7.89, 5.149], [0.46, 0.07, 12.495], [3.218, 0.855, 10.766], [5.883, 10.897, 4.683], [12.138, 8.314, 8.845], [4.61, 12.048, 11.754], [7.126, 1.567, 12.733], [2.426, 4.053, 6.51], [13.488, 1.506, 2.614], [0.501, 2.539, 6.149], [1.763, 7.306, 9.687], [2.285, 5.336, 2.22]], "Se": [[12.782, 10.14, 4.287], [8.662, 6.863, 5.301], [11.022, 2.094, 11.553], [8.033, 13.427, 12.323], [5.081, 6.644, 5.334], [12.465, 13.582, 11.568], [7.439, 9.939, 11.793], [11.286, 4.127, 0.818], [4.089, 6.745, 9.181], [5.948, 1.399, 2.275], [12.868, 7.658, 1.612], [10.459, 10.585, 1.367], [1.95, 8.931, 11.358], [9.492, 3.986, 11.631], [1.602, 0.364, 2.075], [1.163, 2.011, 11.071], [6.92, 8.787, 8.259], [10.863, 8.666, 6.87], [11.728, 0.586, 1.189], [1.206, 5.855, 5.438], [6.46, 1.871, 10.414], [3.423, 10.343, 8.007], [12.512, 6.431, 12.118], [0.267, 4.877, 3.516], [3.61, 3.14, 4.587], [6.663, 4.642, 2.938], [0.091, 11.252, 1.07], [6.847, 8.336, 2.284], [10.033, 7.888, 9.953], [6.496, 12.309, 8.968], [9.274, 7.007, 13.48], [7.484, 12.063, 3.332]], "Si": [[6.902, 6.723, 3.916], [7.67, 13.932, 10.084], [12.531, 9.817, 2.007], [5.475, 4.435, 4.858], [4.82, 8.875, 9.08], [10.824, 8.007, 12.125], [10.711, 5.317, 12.983], [0.692, 12.452, 2.909]], "Te": [[10.698, 3.177, 4.491], [6.908, 3.492, 6.734], [12.472, 10.882, 9.712], [3.367, 4.551, 12.488], [10.592, 7.06, 3.396], [4.193, 12.905, 4.662], [1.488, 8.749, 7.46], [9.445, 0.556, 4.282], [13.067, 2.975, 8.263], [12.937, 13.621, 4.359], [4.718, 0.962, 0.043], [9.763, 12.611, 6.826], [9.623, 10.893, 4.162], [2.118, 11.058, 4.491], [4.777, 9.395, 11.661], [9.789, 0.545, 8.957], [2.121, 12.406, 10.829], [11.215, 10.383, 12.762], [4.433, 6.491, 0.12], [10.962, 4.243, 6.964], [1.935, 7.585, 0.899], [3.849, 1.241, 8.251], [1.646, 0.318, 6.911], [4.554, 12.165, 0.4], [8.481, 1.479, 1.661], [1.48, 3.677, 0.324], [4.561, 9.436, 2.882], [12.506, 12.307, 7.398], [6.935, 1.0, 5.655]]}}, "run_times": ["a learned potential's quench at 0.5 K/ps in LAMMPS, 4 melts to a run, 4 runs (400 atoms): 4,495 to 5,050 s each on 4 vCPUs (AMD EPYC, Intel Xeon).", "a learned potential's quench of 6 small cells in LAMMPS (81 atoms): 195 s on 4 vCPUs (AMD EPYC).", "r²SCAN-D3 relaxation, 6 runs (80 to 83 atoms): 168 to 398 s each on 16 vCPUs (AMD EPYC).", "r²SCAN-D3 single point, 6 runs (80 to 83 atoms): 10 to 13 s each on 16 vCPUs (AMD EPYC).", "HSE06 single point, 6 runs (80 to 83 atoms): 26 to 148 s each on 16 vCPUs (AMD EPYC, Intel Xeon)."]}